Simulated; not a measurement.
{"series": "The (100) films of HfN (rock salt)", "what_changes": "the thickness", "about": "These values are gathered from the members' own records, and the series may have further members that aren't given here. A pair of members is compared in the methods that have both. The methods disagree on it if two put it in opposite orders, each by more than any stated margin, and it's otherwise too close to tell if one is within that margin. Signs are counted likewise. A percentage is null where the mean size is within the margin. Agreement between methods doesn't show that they're right.", "quantities": [{"quantity": "the ballistic conductance per area along [011], in 1/(fΩ m²)", "methods_and_checks": ["Plane-wave DFT in VASP, for perfect, free-standing cuts through the crystal, relaxed in r²SCAN in their shortest repeat, and scaled to each other method's lattice. PBEsol+SOC has spin–orbit coupling. Sizes are nominal. The ballistic conductance counts the open channels at 300 K, and isn't a resistivity. It hasn't been checked against measurements."], "members": [{"member": "0.23 nm, of HfN", "note": "It has moments in r²SCAN, unlike the bulk in these runs. r²SCAN tends to overestimate a metal's moments, so they may be too large or spurious. The methods differ by over half on the largest moment, which is part of their spread. In r²SCAN two starts ended in different states of the spins, and this is the lowest that we found.", "r²SCAN": 0.619, "PBEsol": 1.47, "RPBE": 1.17, "PBEsol+SOC": 1.45}, {"member": "0.45 nm, of Hf2N2", "r²SCAN": 1.32, "PBEsol": 1.36, "RPBE": 1.31, "PBEsol+SOC": 1.34}, {"member": "0.68 nm, of Hf3N3", "r²SCAN": 0.924, "PBEsol": 0.962, "RPBE": 0.949, "PBEsol+SOC": 0.901}, {"member": "0.90 nm, of Hf4N4", "r²SCAN": 1.12, "PBEsol": 1.11, "RPBE": 1.1, "PBEsol+SOC": 1.04}, {"member": "1.13 nm, of Hf5N5", "r²SCAN": 0.949, "PBEsol": 0.971, "RPBE": 0.939, "PBEsol+SOC": 0.939}, {"member": "1.35 nm, of Hf6N6", "r²SCAN": 0.899, "PBEsol": 0.926, "RPBE": 0.889, "PBEsol+SOC": 0.895}, {"member": "1.80 nm, of Hf8N8", "r²SCAN": 0.953, "PBEsol": 0.996, "RPBE": 0.951, "PBEsol+SOC": 0.974}, {"member": "2.25 nm, of Hf10N10", "r²SCAN": 1.02, "PBEsol": 1.05, "RPBE": 1.01, "PBEsol+SOC": 1.03}, {"member": "2.93 nm, of Hf13N13", "r²SCAN": 1.01, "PBEsol": 1.04, "RPBE": 1.0, "PBEsol+SOC": 1.01}], "agreement": {"margin": 0.03, "all methods": {"on_each_member's_sign": {"agree": 9, "disagree": 0}, "on_each_pair's_order": {"agree": 21, "disagree": 8, "too_close_to_tell": 7}}, "PBEsol against r²SCAN": {"on_each_member's_sign": {"agree": 9, "disagree": 0}, "on_each_pair's_order": {"agree": 23, "disagree": 8, "too_close_to_tell": 5}, "mean_difference": 0.119, "mean_absolute_difference_as_percent_of_the_mean_size": 12.4, "mean_absolute_difference_in_changes_between_members_as_percent_of_their_mean_size": 95.2}, "RPBE against r²SCAN": {"on_each_member's_sign": {"agree": 9, "disagree": 0}, "on_each_pair's_order": {"agree": 24, "disagree": 7, "too_close_to_tell": 5}, "mean_difference": 0.056, "mean_absolute_difference_as_percent_of_the_mean_size": 7.4, "mean_absolute_difference_in_changes_between_members_as_percent_of_their_mean_size": 64.7}, "PBEsol+SOC against r²SCAN": {"on_each_member's_sign": {"agree": 9, "disagree": 0}, "on_each_pair's_order": {"agree": 21, "disagree": 8, "too_close_to_tell": 7}, "mean_difference": 0.085, "mean_absolute_difference_as_percent_of_the_mean_size": 11.3, "mean_absolute_difference_in_changes_between_members_as_percent_of_their_mean_size": 103.5}}}, {"quantity": "the ballistic conductance per area along [001], in 1/(fΩ m²)", "methods_and_checks": ["Plane-wave DFT in VASP, for perfect, free-standing cuts through the crystal, relaxed in r²SCAN in their shortest repeat, and scaled to each other method's lattice. PBEsol+SOC has spin–orbit coupling. Sizes are nominal. The ballistic conductance counts the open channels at 300 K, and isn't a resistivity. It hasn't been checked against measurements."], "members": [{"member": "0.23 nm, of HfN", "note": "It has moments in r²SCAN, unlike the bulk in these runs. r²SCAN tends to overestimate a metal's moments, so they may be too large or spurious. The methods differ by over half on the largest moment, which is part of their spread. In r²SCAN two starts ended in different states of the spins, and this is the lowest that we found.", "r²SCAN": 0.548, "PBEsol": 1.43, "RPBE": 1.05, "PBEsol+SOC": 1.42}, {"member": "0.45 nm, of Hf2N2", "r²SCAN": 1.26, "PBEsol": 1.28, "RPBE": 1.24, "PBEsol+SOC": 1.28}, {"member": "0.68 nm, of Hf3N3", "r²SCAN": 0.847, "PBEsol": 0.882, "RPBE": 0.873, "PBEsol+SOC": 0.826}, {"member": "0.90 nm, of Hf4N4", "r²SCAN": 0.998, "PBEsol": 0.986, "RPBE": 0.981, "PBEsol+SOC": 0.925}, {"member": "1.13 nm, of Hf5N5", "r²SCAN": 0.888, "PBEsol": 0.91, "RPBE": 0.876, "PBEsol+SOC": 0.886}, {"member": "1.35 nm, of Hf6N6", "r²SCAN": 0.827, "PBEsol": 0.852, "RPBE": 0.816, "PBEsol+SOC": 0.824}, {"member": "1.80 nm, of Hf8N8", "r²SCAN": 0.886, "PBEsol": 0.919, "RPBE": 0.879, "PBEsol+SOC": 0.901}, {"member": "2.25 nm, of Hf10N10", "r²SCAN": 0.936, "PBEsol": 0.958, "RPBE": 0.926, "PBEsol+SOC": 0.936}, {"member": "2.93 nm, of Hf13N13", "r²SCAN": 0.936, "PBEsol": 0.955, "RPBE": 0.916, "PBEsol+SOC": 0.932}], "agreement": {"margin": 0.03, "all methods": {"on_each_member's_sign": {"agree": 9, "disagree": 0}, "on_each_pair's_order": {"agree": 20, "disagree": 8, "too_close_to_tell": 8}}, "PBEsol against r²SCAN": {"on_each_member's_sign": {"agree": 9, "disagree": 0}, "on_each_pair's_order": {"agree": 23, "disagree": 8, "too_close_to_tell": 5}, "mean_difference": 0.116, "mean_absolute_difference_as_percent_of_the_mean_size": 13.2, "mean_absolute_difference_in_changes_between_members_as_percent_of_their_mean_size": 101.8}, "RPBE against r²SCAN": {"on_each_member's_sign": {"agree": 9, "disagree": 0}, "on_each_pair's_order": {"agree": 24, "disagree": 7, "too_close_to_tell": 5}, "mean_difference": 0.0479, "mean_absolute_difference_as_percent_of_the_mean_size": 7.7, "mean_absolute_difference_in_changes_between_members_as_percent_of_their_mean_size": 62.6}, "PBEsol+SOC against r²SCAN": {"on_each_member's_sign": {"agree": 9, "disagree": 0}, "on_each_pair's_order": {"agree": 22, "disagree": 8, "too_close_to_tell": 6}, "mean_difference": 0.0893, "mean_absolute_difference_as_percent_of_the_mean_size": 12.4, "mean_absolute_difference_in_changes_between_members_as_percent_of_their_mean_size": 109.9}}}, {"quantity": "the excess energy over the bulk and any surplus element, for the nominal surface, as a mean of both faces, in J/m²", "methods_and_checks": ["Plane-wave DFT in VASP, for perfect, free-standing cuts through the crystal, relaxed in r²SCAN in their shortest repeat, and scaled to each other method's lattice. PBEsol+SOC has spin–orbit coupling. Sizes are nominal. The ballistic conductance counts the open channels at 300 K, and isn't a resistivity. It hasn't been checked against measurements."], "members": [{"member": "0.23 nm, of HfN", "note": "It has moments in r²SCAN, unlike the bulk in these runs. r²SCAN tends to overestimate a metal's moments, so they may be too large or spurious. The methods differ by over half on the largest moment, which is part of their spread. In r²SCAN two starts ended in different states of the spins, and this is the lowest that we found.", "r²SCAN": 1.9, "PBEsol": 2.08, "RPBE": 1.6}, {"member": "0.45 nm, of Hf2N2", "r²SCAN": 1.7, "PBEsol": 1.77, "RPBE": 1.3}, {"member": "0.68 nm, of Hf3N3", "r²SCAN": 1.65, "PBEsol": 1.71, "RPBE": 1.25}, {"member": "0.90 nm, of Hf4N4", "r²SCAN": 1.75, "PBEsol": 1.8, "RPBE": 1.35}, {"member": "1.13 nm, of Hf5N5", "r²SCAN": 1.67, "PBEsol": 1.72, "RPBE": 1.27}, {"member": "1.35 nm, of Hf6N6", "r²SCAN": 1.64, "PBEsol": 1.7, "RPBE": 1.25}, {"member": "1.80 nm, of Hf8N8", "r²SCAN": 1.65, "PBEsol": 1.71, "RPBE": 1.25}, {"member": "2.25 nm, of Hf10N10", "r²SCAN": 1.66, "PBEsol": 1.72, "RPBE": 1.27}, {"member": "2.93 nm, of Hf13N13", "r²SCAN": 1.65, "PBEsol": 1.72, "RPBE": 1.26}], "agreement": {"margin": 0.03, "all methods": {"on_each_member's_sign": {"agree": 9, "disagree": 0}, "on_each_pair's_order": {"agree": 18, "disagree": 0, "too_close_to_tell": 18}}, "PBEsol against r²SCAN": {"on_each_member's_sign": {"agree": 9, "disagree": 0}, "on_each_pair's_order": {"agree": 19, "disagree": 0, "too_close_to_tell": 17}, "mean_difference": 0.0733, "mean_absolute_difference_as_percent_of_the_mean_size": 4.3, "mean_absolute_difference_in_changes_between_members_as_percent_of_their_mean_size": 41.1}, "RPBE against r²SCAN": {"on_each_member's_sign": {"agree": 9, "disagree": 0}, "on_each_pair's_order": {"agree": 19, "disagree": 0, "too_close_to_tell": 17}, "mean_difference": -0.386, "mean_absolute_difference_as_percent_of_the_mean_size": 22.7, "mean_absolute_difference_in_changes_between_members_as_percent_of_their_mean_size": 31.5}}}]}